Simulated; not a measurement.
{"formula": "Ra2Sc2O5", "space_group": "Pbam", "property": "Bader charges", "method": {"name": "r²SCAN, with Bader's analysis of the density", "program": "our DFT code", "known_error": "In our tests on over 100 crystals, our DFT code's and VASP's mean charges of an element differed by 0.01 e in the median, and by about 0.3 e at most, in perchlorates, where our DFT code's match a calculation with all the electrons."}, "notes": ["A Bader charge is not an oxidation state: in a salt it's usually smaller, and in an alloy it also counts how the atoms share the space.", "Our own script averages the atoms' charges, and gives any maximum of the density on a bond between two like atoms of a non-metal or metalloid to those atoms.", "The values leave out spin–orbit coupling.", "The remaining notes are on the crystal's structure and ground state.", "Nearly all the compounds of Ra from which the hull is built are copies of like elements' compounds, so a missing competing phase is likelier than usual.", "The gap in r²SCAN is typically 20 to 30% too narrow, by our tests."], "values": {"mean_charges_e": {"Ra": 1.56, "Sc": 2.01, "O": -1.43}, "mean_basin_volumes_Å3": {"Ra": 26.4, "Sc": 9.5, "O": 15.2}}, "structure": {"cell": {"a": 6.071, "b": 12.024, "c": 4.055}, "sites": [["Ra", "4g", 0.2414, 0.1261, 0], ["Sc", "4h", 0.2244, 0.8654, 0.5], ["O", "2b", 0, 0, 0.5], ["O", "4g", 0.2066, 0.3959, 0], ["O", "4h", 0.0045, 0.745, 0.5]], "relaxed_in": "r²SCAN", "starting_structure": "a guess, made by putting other elements into another crystal's structure, with its cell estimated from like compounds, by learned potentials and a fit to DFT's volumes"}, "ground_state": {"method": "r²SCAN", "program": "our DFT code", "energy_above_hull_meV_per_atom": 21, "magnetic_order": "none"}, "run_times": {"this_property": ["Our DFT code, r²SCAN single point with Bader charges (18 atoms, 150 k-points): 59 s on 4 vCPUs (Intel Xeon)."]}}